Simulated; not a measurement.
{"formula": "MgNi2Si", "space_group": "P6_3/mmc", "property": "plasma frequency and Fermi velocity", "method": {"name": "r²SCAN", "program": "The DFT code and BoltzTraP2 26.3.1", "known_error": "In our tests on 28 metals, its plasma frequencies missed the measured ones by 13% in the median and were mostly too high, most of all in the magnets Fe and FeSn, at 1.7 and 2.6 times the measured."}, "notes": ["BoltzTraP2 interpolated the bands from 165 irreducible k-points. The sums over the Fermi surface are at 300 K, without spin–orbit coupling. The plasma frequency is Drude's, unscreened. All electrons are taken to have one mean free path λ, which isn't calculated. Correlations that make electrons heavier are left out."], "values": {"plasma_frequency_eV": 5.97, "rms_fermi_velocity_1e5_m_per_s": 5.69, "resistivity_times_mean_free_path_1e-16_ohm_m2": 8.37, "lowest_plasma_frequency_eV": 5.07, "highest_plasma_frequency_eV": 6.37, "resistivity_times_mean_free_path_along_best_axis_1e-16_ohm_m2": 7.59, "resistivity_times_mean_free_path_along_worst_axis_1e-16_ohm_m2": 10.6}, "structure": {"cell": {"a": 3.868, "c": 8.13}, "sites": [["Mg", "2c", "1/3", "2/3", 0.25], ["Ni", "4f", "1/3", "2/3", 0.5716], ["Si", "2a", 0, 0, 0]], "relaxed_in": "r²SCAN", "starting_structure": "a guess, made by putting other elements into another crystal's structure, and relaxing or resizing it with learned potentials"}, "ground_state": {"method": "r²SCAN", "program": "dft", "energy_above_hull_meV_per_atom": 83, "magnetic_order": "none"}, "notes_on_the_results": {"notes": ["The plasma frequency is 6.37 eV in the ab plane and 5.07 along c, with a root mean square of 5.97. On their own k-mesh, these sums have 0.55 states per eV and atom at the Fermi level.", "The resistivity times λ is 7.59 × 10⁻¹⁶ Ω m² in the ab plane and 10.6 along c, with a harmonic mean of 8.37."]}, "run_times": {"this_property": ["r²SCAN single point with band energies, 2 runs (8 atoms, 500 k-points): 6 s (bands at 76 k-points) and 15 s (bands at 165 k-points) on 4 vCPUs.", "r²SCAN single point with band energies (8 atoms, 500 k-points, bands at 320 k-points): 9 s on 16 vCPUs (Intel Xeon).", "BoltzTraP2, band interpolation and Boltzmann transport, 2 runs (8 atoms, 5 bands): 8 s (76 irreducible k-points) and 8 s (165 irreducible k-points) on 4 vCPUs (AMD EPYC).", "Together these used 4.9 vCPU-minutes."]}}